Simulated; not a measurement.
{"material": "R-3m CdCl₂(0001) on R-3m Al₄C₃(0001)", "family": "junctions of semiconductors and insulators", "design": {"substrate": "Al4C3", "film": "CdCl2", "fit": 1}, "method": "One abrupt interface between two stoichiometric slabs in vacuum, at 0 K, with the film strained to the substrate. Each crystal was relaxed beforehand in r²SCAN+rVV10 in VASP. The learned potential PET-MAD ranked its faces and endings, and with D3 chose the arrangement, and but for a ferromagnet set the film's thinning and inner displacements and each slab's far face, which DFT holds as they are. r²SCAN+rVV10 in our DFT code (PAW, 480 eV, dipole correction) relaxed up to 6 Å on each side of the interface, and the same atoms of each slab alone, for up to three pairs of endings. The values are those of the pair with the highest work of separation less what its two cuts cost in the potential. Band edges are those of the unstrained bulk crystals in HSE06, plus any spin–orbit shift from r²SCAN in VASP, lined up by the atoms' potentials in each slab's middle, and followed to the interface along any field there.", "check_against_measurements": {"summary": "The valence offsets were compared with published measurements on 103 pairs, whatever face was measured, and the conduction offsets on 40, many of them derived from measured gaps. They were 0.91 and 0.93 eV off (root mean square). Half of the valence offsets were within 0.38 eV, but 19 missed by over 1 eV, and the worst by 3.9 eV. Sorted afterwards, those with a face that is said to be made neutral by a partly filled plane, or with a warning of a field, did no better than predicting no change, and those with a gap of over 6 eV were about 1.2 eV off. The work and the dipole are unchecked. About a fifth of the library was added after this comparison: most of its magnets, ordered alloys and semimetals, every crystal of over 24 atoms, and those with Pr, Nd or a noble gas.", "properties": {"valence offset": {"bar": "missed, with a mean error in a change of 0.92 eV, against a bar of 0.35 and 1.76 for predicting no change", "least_change_taken_as_resolved": "0.95 eV"}, "conduction offset": {"bar": "missed, with a mean error in a change of 0.70 eV, against a bar of 0.35 and 1.42 for predicting no change", "least_change_taken_as_resolved": "0.95 eV"}}}, "known_limit": "Our DFT code often warns that a k-mesh, which is shifted off Γ, lacks the crystal's symmetry. For 107 bulk crystals with that warning, the HSE06 gaps were within 0.1 eV of VASP's. Its effect on the slabs is untested.", "warnings": ["Nothing tests whether the two crystals would react, or whether this interface could be grown. Other faces, endings or oxygen contents can give very different values."], "caution": "Some of these results are doubtful; see the notes after them.", "substrate": {"formula": "Al4C3", "space_group": "R-3m", "lattice_lengths_A": [3.33, 3.33, 24.898], "face": "(0001)", "cells_in_the_ending": 1, "outer_planes_before_relaxing": "Al, C at 0.3 Å, Al at 2.2 Å", "hse06_gap_eV": 2.14, "spin_orbit_coupling_included": false, "bare_ionisation_energy_eV": 4.65, "bare_electron_affinity_eV": 2.51}, "film": {"formula": "CdCl2", "space_group": "R-3m", "lattice_lengths_A": [3.84, 3.84, 17.376], "face": "(0001)", "cells_in_the_ending": 1, "outer_planes_before_relaxing": "Cl, Cd at 1.4 Å, Cl at 2.9 Å", "hse06_gap_eV": 4.86, "spin_orbit_coupling_included": true, "bare_ionisation_energy_eV": 8.78, "bare_electron_affinity_eV": 3.92}, "fit": "3 cells of CdCl₂(0001) on 4 of Al₄C₃(0001), with [1-100] along [1-210], in 38.4 Å² and 120 atoms; the film is strained by +0.1% and +0.1% in the plane and +0.1% along its normal", "values": {"valence_offset_eV": -4.14, "conduction_offset_eV": -1.42, "work_of_separation_J_per_m2": 0.25, "shortest_distance_across_A": 3.34, "interface_dipole_eV": -0.01, "alignment": "staggered (type II), with the lower conduction edge in CdCl₂ and the higher valence edge in Al₄C₃"}, "standard_errors": {"valence_offset_eV": 0.2, "conduction_offset_eV": 0.2}, "definitions": {"valence_offset_eV": "The film's valence edge less the substrate's.", "conduction_offset_eV": "The film's conduction edge less the substrate's.", "work_of_separation_J_per_m2": "The energy to part the interface into two relaxed slabs, with the film still strained.", "shortest_distance_across_A": "The shortest distance between an atom of the substrate and one of the film.", "interface_dipole_eV": "How far joining raises the film's levels against the substrate's, from where a common vacuum level puts them.", "standard_errors": "Rough allowances for tied endings, a field in a slab or charge in r²SCAN's bands. They aren't statistical, and leave out the method's own error."}, "search": ["the learned potential PET-MAD, with D3's dispersion, relaxed 32 placings, and has a work of separation of 0.32 J/m² for this one", "Al₄C₃ ends, before relaxing and in one cell of its face, in Al, C at 0.3 Å, Al at 2.2 Å", "CdCl₂ ends, before relaxing and in one cell of its face, in Cl, Cd at 1.4 Å, Cl at 2.9 Å"], "other_endings": [], "bonding": "shortest distance across 3.34 Å (Cl–Al, the film's atom first); contacts within 1.17 times their covalent radii and 0.7 Å of both atoms' shortest: none", "structure": {"cell_A": [[6.661, 0.0, 0.0], [-3.33, 5.768, 0.0], [0.0, 0.0, 60.48]], "symbols": "Al C Al C Al C Al Al C Al C Al C Al Al C Al C Al C Al Al C Al C Al C Al Al C Al C Al C Al Al C Al C Al C Al Al C Al C Al C Al Al C Al C Al C Al Al C Al C Al C Al Al C Al C Al C Al Al C Al C Al C Al Al C Al C Al C Al Cl Cd Cl Cl Cd Cl Cl Cd Cl Cl Cd Cl Cl Cd Cl Cl Cd Cl Cl Cd Cl Cl Cd Cl Cl Cd Cl Cl Cd Cl Cl Cd Cl Cl Cd Cl", "substrate_atoms": 84, "positions_from_the_learned_potential_A": [[-0.0, 1.92, 7.03], [3.33, 5.76, 7.27], [3.33, 5.76, 9.21], [-0.0, 1.92, 10.22], [1.67, 0.96, 11.2], [1.67, 0.96, 13.11], [-0.0, 1.92, 13.45], [1.67, 0.96, 15.27], [0.0, 1.92, 15.6], [0.0, 1.92, 17.52], [1.67, 0.96, 18.51], [1.67, 2.88, 19.5], [1.67, 2.88, 21.41], [1.67, 0.96, 21.75], [3.33, 0.0, 23.57], [1.67, 0.96, 23.9], [1.66, 0.97, 25.82], [6.66, 0.01, 26.79], [-0.01, 1.93, 27.81], [-0.01, 1.93, 29.74], [-1.67, 2.9, 30.0], [-1.67, 4.8, 7.03], [4.99, 2.88, 7.27], [5.0, 2.88, 9.21], [-1.67, 4.8, 10.22], [0.0, 3.84, 11.2], [-0.0, 3.85, 13.11], [-1.67, 4.81, 13.45], [-0.0, 3.85, 15.27], [-1.67, 4.81, 15.6], [-1.67, 4.81, 17.52], [-0.0, 3.85, 18.51], [-0.0, 5.77, 19.5], [-0.0, 5.77, 21.41], [-0.0, 3.85, 21.75], [1.67, 2.88, 23.57], [0.0, 3.85, 23.9], [-0.0, 3.85, 25.81], [4.99, 2.89, 26.79], [-1.66, 4.81, 27.8], [-1.67, 4.82, 29.73], [6.66, 0.01, 29.97], [3.33, 1.92, 7.03], [-0.0, 5.76, 7.27], [0.0, 5.76, 9.21], [3.33, 1.92, 10.22], [5.0, 0.96, 11.2], [5.0, 0.96, 13.11], [3.33, 1.92, 13.45], [5.0, 0.96, 15.27], [3.33, 1.92, 15.6], [3.33, 1.92, 17.52], [5.0, 0.96, 18.51], [5.0, 2.88, 19.5], [5.0, 2.88, 21.41], [5.0, 0.96, 21.75], [6.66, 0.0, 23.57], [5.0, 0.96, 23.9], [4.99, 0.96, 25.81], [3.33, 0.01, 26.79], [3.33, 1.93, 27.81], [3.33, 1.93, 29.75], [1.66, 2.88, 30.0], [1.66, 4.8, 7.03], [1.66, 2.88, 7.27], [1.67, 2.88, 9.21], [1.67, 4.8, 10.22], [3.33, 3.84, 11.2], [3.33, 3.85, 13.11], [1.67, 4.81, 13.45], [3.33, 3.85, 15.27], [1.67, 4.81, 15.6], [1.67, 4.81, 17.52], [3.33, 3.85, 18.51], [3.33, 5.77, 19.5], [3.33, 5.77, 21.41], [3.33, 3.85, 21.75], [5.0, 2.88, 23.57], [3.33, 3.85, 23.9], [3.33, 3.85, 25.81], [1.66, 2.89, 26.79], [1.66, 4.8, 27.8], [1.66, 4.8, 29.73], [3.33, 0.0, 29.97], [-2.94, 5.71, 53.45], [2.61, 3.78, 52.0], [-1.83, 3.78, 50.57], [2.61, 3.78, 47.61], [-1.83, 3.78, 46.17], [-2.94, 5.7, 44.74], [-1.83, 3.78, 41.81], [-2.94, 5.7, 40.38], [2.61, 3.78, 38.94], [-2.93, 5.69, 35.99], [-0.72, 5.7, 34.6], [-1.83, 3.74, 33.13], [3.72, 1.86, 53.45], [-0.72, 5.71, 52.0], [1.5, 5.7, 50.57], [-0.72, 5.7, 47.61], [1.5, 5.7, 46.17], [3.72, 1.86, 44.74], [1.5, 5.7, 41.81], [3.72, 1.86, 40.38], [-0.72, 5.7, 38.94], [3.71, 1.85, 36.01], [-0.72, 1.85, 34.63], [1.5, 5.71, 33.16], [0.39, 3.78, 53.45], [-0.72, 1.86, 52.0], [1.5, 1.86, 50.57], [-0.72, 1.86, 47.61], [1.5, 1.86, 46.17], [0.39, 3.78, 44.74], [1.5, 1.86, 41.81], [0.39, 3.78, 40.38], [-0.72, 1.86, 38.94], [0.39, 3.78, 36.0], [2.61, 3.77, 34.61], [1.5, 1.86, 33.14]], "relaxed_positions_A": [[-0.0, 1.92, 7.03], [3.33, 5.76, 7.27], [3.33, 5.76, 9.21], [0.0, 1.92, 10.22], [1.67, 0.96, 11.2], [1.67, 0.96, 13.11], [0.0, 1.92, 13.45], [1.67, 0.96, 15.27], [0.0, 1.92, 15.6], [0.0, 1.92, 17.52], [1.67, 0.96, 18.51], [1.67, 2.88, 19.5], [1.67, 2.88, 21.41], [1.67, 0.96, 21.75], [3.33, 0.0, 23.57], [1.67, 0.96, 23.9], [1.66, 0.96, 25.82], [6.66, 0.0, 26.8], [-0.0, 1.92, 27.81], [-0.01, 1.92, 29.74], [-1.67, 2.89, 29.98], [-1.67, 4.8, 7.03], [4.99, 2.88, 7.27], [5.0, 2.88, 9.21], [-1.67, 4.8, 10.22], [0.0, 3.84, 11.2], [0.0, 3.85, 13.11], [-1.67, 4.81, 13.45], [0.0, 3.85, 15.27], [-1.67, 4.81, 15.6], [-1.67, 4.81, 17.52], [0.0, 3.85, 18.51], [0.0, 5.77, 19.5], [0.0, 5.77, 21.41], [0.0, 3.85, 21.75], [1.67, 2.88, 23.57], [0.0, 3.85, 23.9], [-0.0, 3.85, 25.82], [4.99, 2.89, 26.8], [-1.66, 4.81, 27.8], [-1.66, 4.81, 29.74], [6.66, 0.0, 29.96], [3.33, 1.92, 7.03], [-0.0, 5.76, 7.27], [0.0, 5.76, 9.21], [3.33, 1.92, 10.22], [5.0, 0.96, 11.2], [5.0, 0.96, 13.11], [3.33, 1.92, 13.45], [5.0, 0.96, 15.27], [3.33, 1.92, 15.6], [3.33, 1.92, 17.52], [5.0, 0.96, 18.51], [5.0, 2.88, 19.5], [5.0, 2.88, 21.41], [5.0, 0.96, 21.75], [6.66, 0.0, 23.57], [5.0, 0.96, 23.9], [5.0, 0.96, 25.82], [3.33, 0.0, 26.8], [3.33, 1.92, 27.81], [3.33, 1.92, 29.75], [1.66, 2.88, 29.97], [1.66, 4.8, 7.03], [1.66, 2.88, 7.27], [1.67, 2.88, 9.21], [1.67, 4.8, 10.22], [3.33, 3.84, 11.2], [3.33, 3.85, 13.11], [1.67, 4.81, 13.45], [3.33, 3.85, 15.27], [1.67, 4.81, 15.6], [1.67, 4.81, 17.52], [3.33, 3.85, 18.51], [3.33, 5.77, 19.5], [3.33, 5.77, 21.41], [3.33, 3.85, 21.75], [5.0, 2.88, 23.57], [3.33, 3.85, 23.9], [3.33, 3.85, 25.82], [1.66, 2.88, 26.8], [1.67, 4.8, 27.8], [1.67, 4.8, 29.74], [3.34, -0.0, 29.96], [-2.94, 5.7, 53.5], [2.61, 3.78, 52.06], [-1.83, 3.78, 50.63], [2.61, 3.78, 47.67], [-1.83, 3.78, 46.23], [-2.94, 5.7, 44.79], [-1.83, 3.78, 41.87], [-2.94, 5.7, 40.43], [2.61, 3.78, 38.99], [-2.94, 5.7, 36.05], [-0.72, 5.7, 34.63], [-1.83, 3.76, 33.2], [3.72, 1.86, 53.5], [-0.72, 5.7, 52.06], [1.5, 5.7, 50.63], [-0.72, 5.7, 47.67], [1.5, 5.7, 46.23], [3.72, 1.86, 44.79], [1.5, 5.7, 41.87], [3.72, 1.86, 40.43], [-0.72, 5.7, 38.99], [3.71, 1.86, 36.07], [-0.72, 1.86, 34.65], [1.5, 5.71, 33.21], [0.39, 3.78, 53.5], [-0.72, 1.86, 52.06], [1.5, 1.86, 50.63], [-0.72, 1.86, 47.67], [1.5, 1.86, 46.23], [0.39, 3.78, 44.79], [1.5, 1.86, 41.87], [0.39, 3.78, 40.43], [-0.72, 1.86, 38.99], [0.39, 3.78, 36.06], [2.61, 3.77, 34.63], [1.5, 1.86, 33.19]], "largest_force_eV_per_A": 0.015}, "notes_on_the_results": {"warnings": ["In r²SCAN's narrower gaps the two crystals' bands overlap, so charge that passes between them may make the offsets too small."]}, "run_times": ["structure search with the learned potential PET-MAD and D3 (120 atoms): 191 s on 16 vCPUs (AMD EPYC).", "r²SCAN+rVV10 potentials and edges of a bulk crystal in our DFT code, 2 runs (3 to 7 atoms): 5 s each on 16 vCPUs (AMD EPYC).", "HSE06 band edges of a bulk crystal in our DFT code, 2 runs (3 to 7 atoms): 5 to 17 s each on 16 vCPUs (AMD EPYC).", "r²SCAN+rVV10 relaxation of a slab in our DFT code, 3 runs (36 to 120 atoms): 35 to 677 s each on 16 vCPUs (AMD EPYC).", "r²SCAN+rVV10 single point of a slab in our DFT code, 3 runs (36 to 120 atoms): 25 to 228 s each on 16 vCPUs (AMD EPYC)."]}